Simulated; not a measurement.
{"reaction": "SiCl4 + SiHCl3 → Si2Cl6 + HCl", "what": "Silylation in the gas: the SiCl3 of SiHCl3 takes the place of Cl on Si, and that leaves with its H.", "about": "One reaction of two uncharged molecules in the gas. The first is a precursor for atomic layer or chemical vapour deposition, a fragment of one or the product of its earlier exchanges, and the other a co-reactant, etchant, by-product or radical that it may meet. Such reactions run where doses overlap, and are only analogues of those on a surface. The reaction was listed by rule, so the same pair may react faster in another way, and its molecules may never have been made. Each is taken as a monomer, though some, such as BH3 and many of Al's, dimerise. Formulas show which atoms are joined, and no multiple bonds.", "method": {"program": "PySCF 2.15.1, in Gaussian basis sets with density fitting. Elements beyond Kr have scalar-relativistic core potentials, and lighter ones no relativity.", "search": "The learned potential OrbMol-v2 searched each molecule's shapes, conformers and spins. It sought the path from random guesses with the bonds half made, and by drawing the free molecules together, and followed each saddle down on both sides. Isomers of one complex are taken to interconvert freely.", "structures": "The lowest few forms of each molecule and the lowest path's saddles were relaxed in ωB97X-D3(BJ), in def2-TZVP with def2-SVP on C and H. So were that path's intermediates, and the reactants' complex and the deepest one where the potential binds them by over 34 kJ/mol, in one whole spin. That functional also gave the harmonic vibrations (by finite differences), the dipoles, the Mayer bond orders and the Hirshfeld charges, whose free atoms are spherical, spin-restricted Hartree–Fock ones.", "energies": "Single points on those structures in def2-TZVPD, with no counterpoise correction. ωB97M-V is the main method, and each molecule has the spin that is lowest in it. Open shells are unrestricted, and so is a singlet saddle, pair's complex or molecule with a partly filled d shell, where ωB97X-D3(BJ) finds that lower. Those states were tested for stability only in that functional, from which the others start. The d⁰ molecules of Cr, Ru and Os were tested too, unless a doubt says otherwise, but are taken as open shells only where all four functionals prefer that by 8 kJ/mol or more, since exact exchange favours it. Other singlet molecules are restricted and untested. r²SCAN has no exact exchange, and usually puts barriers too low. Spin–orbit coupling is left out, but for the levels of free O, OH and halogen atoms, which are from separate first-order PBE0 runs in our DFT code.", "CCSD(T)": "On restricted Hartree–Fock orbitals with a frozen core, in def2-TZVPP, plus MP2's change on going to def2-QZVPP. It isn't extrapolated to a complete basis. Transition metals' outer s and p shells, and the d shells of Ga to Br and In to I, are correlated in these valence bases with no counterpoise correction, which overbinds their saddles and complexes (by up to 26 kJ/mol, or 39%, in a few tests in MP2).", "thermal_terms": "Ideal gases at 1 bar, of rigid rotors with unscaled harmonic vibrations, each in one conformer. The entropy of modes under about 100 cm⁻¹ is damped by Grimme's formula. All the methods share these terms.", "rates": "Transition-state theory from the free reactants over each saddle, with Eckart's tunnelling. That is in series with their meeting, as hard spheres 5 Å across, and with the products' parting, by detailed balance with such a meeting (or for a single product, with its falling apart at kT/h). They're forward rates, in the limit of high pressure, with any complex in a steady state. An error of 10 kJ/mol changes one eightfold at 300 °C. The shared entropies' error can be tenfold too, and isn't in the spread."}, "known_errors": ["Against measurements on small molecules, ωB97M-V missed three of our five marks. Its reaction enthalpies are off by 7 kJ/mol on average (8%) in 27 cases with no transition metal, which passed, and by 20 (24%) in 14 with one, which missed. Its 16 rates of abstraction are off threefold on average, which passed. Its 12 other rates are off twentyfold, and their changes between like cases by 106%, which missed. The worst are its only two of transition metals: Ti(NMe2)4 with NH3 is ten million times too slow, for no known reason, and Fe(CO)4 with H2, which changes spin, 20,000 times too fast. Its 20 activation energies are off by 7 kJ/mol (42%), which missed. In that order CCSD(T), which lacks that Ti case, is off by 6%, 16%, elevenfold, eightfold and 21%. Four more cases have no calculated rate. Nearly all the rates are of silanes and germanes, and none is of Mo, W, Ru, Rh or Ir, nor of an exchange between centres, a silylation, an addition to an oxo or a transfer of O.", "In 47 random cases with a rate, most of them small, a separate search from other random starts gave one over ten times higher in 1 (2%), by 300,000 times, and over ten times lower in 2.", "DFT refines only the potential's lowest saddle for a stage, unless that fails. "], "molecules": {"SiCl4": {"spin": "singlet", "reacting_bonds": ["Si–Cl 2.02 Å, order 1.25"], "charges_e": ["Si +0.34"], "dipole_D": 0.01, "symmetry_number": 12}, "SiHCl3": {"spin": "singlet", "reacting_bonds": ["H–Si 1.47 Å, order 0.94"], "dipole_D": 0.83, "symmetry_number": 3}, "Si2Cl6": {"spin": "singlet", "reacting_bonds": ["Si–Si 2.31 Å, order 0.90"], "charges_e": ["Si +0.24"], "dipole_D": 0.0, "symmetry_number": 6}, "HCl": {"spin": "singlet", "reacting_bonds": ["H–Cl 1.28 Å, order 0.99"], "dipole_D": 1.26, "symmetry_number": 1}}, "reaction_enthalpy_at_298_K_kJ_mol": {"ωB97M-V": 95.1, "PW6B95-D3(BJ)": 87.1, "PBE0-D3(BJ)": 79.0, "r²SCAN-D4": 89.3, "CCSD(T)": 91.1, "range": "16.1 kJ/mol, 18% of their mean size", "signs": "agree"}, "of_which_zero_point_kJ_mol": -6.7, "reaction_entropy_at_298_K_J_mol_K": -13.3, "ωB97M-V_reaction_free_energy_at_1_bar_kJ_mol": {"100 °C": 101.0, "200 °C": 103.7, "300 °C": 106.4, "400 °C": 109.2}, "paths": [{"whole_spin": "singlet", "tries": 192, "path": "The lowest found. A lower one may exist.", "stages": [{"saddle_between": "the reactants' complex and the products' complex, by descents in DFT", "imaginary_mode_cm-1": "1060i", "enthalpy_over_the_free_reactants_at_298_K_kJ_mol": {"ωB97M-V": 299.2, "PW6B95-D3(BJ)": 279.5, "PBE0-D3(BJ)": 265.5, "r²SCAN-D4": 269.2, "CCSD(T)": 305.5, "range": "40.0 kJ/mol, 14% of their mean size", "signs": "agree"}, "of_which_zero_point_kJ_mol": -6.5, "entropy_at_298_K_J_mol_K": -154.8, "parting": ["Si–Cl 2.49 Å, order 0.58", "H–Si 1.77 Å, order 0.32"], "forming": ["Si–Si 2.65 Å, order 0.50", "H–Cl 1.64 Å, order 0.32"], "other_bonds_between_the_two": ["Si–H 1.70 Å, order 0.28", "Cl–Si 3.38 Å, order 0.13"], "charge_on_the_first_reactants_atoms_e": -0.13, "structure_Å": "Cl 0.00 0.00 0.00; Si -1.15 -0.45 1.59; Cl 0.35 0.96 2.98; Cl -2.83 -1.20 0.63; Cl -0.72 -1.99 2.82; Cl -4.29 0.15 3.33; Si -2.96 1.32 2.38; H -1.24 0.94 2.56; Cl -2.54 2.89 3.60; Cl -3.60 2.06 0.62"}]}], "rates": {"°C": [100, 200, 300, 400], "log10_rate_constant_cm3_per_molecule_and_s": {"ωB97M-V": [-56.2, -47.4, -41.6, -37.5], "PW6B95-D3(BJ)": [-53.4, -45.2, -39.8, -36.0], "PBE0-D3(BJ)": [-51.4, -43.6, -38.5, -34.9], "r²SCAN-D4": [-52.0, -44.1, -38.9, -35.2], "CCSD(T)": [-57.0, -48.1, -42.2, -38.0], "range": [5.6, 4.5, 3.7, 3.1]}, "ωB97M-V_log10_chance_per_collision": [-46.6, -37.8, -32.1, -28.0], "ωB97M-V_limited_at_300_°C_by": "a saddle", "ωB97M-V_tunnelling_factor_at_the_highest_saddle": [2.3, 1.6, 1.4, 1.3]}, "run_times": ["search over shapes, conformers and spins, with the learned potential OrbMol-v2, 4 runs (2 to 8 atoms): 10 to 23 s each on 4 vCPUs (AMD EPYC, Intel Xeon).", "ωB97X-D3(BJ) relaxations and vibrations, and single points in four functionals, in PySCF, 3 runs (5 to 8 atoms): 83 to 576 s each on 8 vCPUs (AMD EPYC, Intel Xeon).", "ωB97X-D3(BJ) relaxations and vibrations, and single points in four functionals, in PySCF (2 atoms): 8 s on 4 vCPUs (AMD EPYC).", "search for a reaction's path, with the learned potential OrbMol-v2, 2 runs (10 atoms): 116 to 332 s each on 16 vCPUs (AMD EPYC, Intel Xeon).", "ωB97X-D3(BJ) saddle search and vibrations, and single points in four functionals, in PySCF (10 atoms): 2,037 s on 16 vCPUs (AMD EPYC).", "CCSD(T) in a triple-zeta basis, and MP2 in that and a quadruple-zeta one, in PySCF (10 atoms): 2,927 s on 32 vCPUs (AMD EPYC).", "CCSD(T) in a triple-zeta basis, and MP2 in that and a quadruple-zeta one, in PySCF (5 atoms): 164 s on 8 vCPUs (AMD EPYC).", "CCSD(T) in a triple-zeta basis, and MP2 in that and a quadruple-zeta one, in PySCF, 2 runs (2 to 5 atoms): 4 to 143 s each on 4 vCPUs (AMD EPYC).", "CCSD(T) in a triple-zeta basis, and MP2 in that and a quadruple-zeta one, in PySCF (8 atoms): 1,452 s on 16 vCPUs (AMD EPYC)."]}